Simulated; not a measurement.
{"material": "P-31m Ta₂N(0001) on R3m MoS₂(0001)", "family": "metals on semiconductors and insulators", "design": {"substrate": "MoS2 R3m", "film": "Ta2N", "fit": 1}, "method": "One abrupt interface between two stoichiometric slabs in vacuum, at 0 K, with the film strained to the substrate. Indices are on the axes of each space group's standard setting. Each crystal was relaxed beforehand in r²SCAN+rVV10 in VASP. The learned potential PET-MAD ranked its faces and endings, and with D3 chose the arrangement, and but for magnetic metals and some other magnets set the film's thinning and inner displacements and each slab's far face, which DFT holds as they are. r²SCAN+rVV10 in our DFT code (PAW, 480 eV, dipole correction) relaxed up to 6 Å on each side of the interface, and the same atoms of each slab alone, for up to three pairs of endings. The values are those of the pair with the highest work of separation less the cost of its two cuts, which is the potential's less what the bare slabs gain in DFT. Band edges are those of the unstrained bulk crystals in HSE06, plus any spin–orbit shift from r²SCAN in VASP, lined up by the atoms' potentials in each slab's middle, and followed to the interface along any field there.", "check_against_measurements": {"summary": "The barriers were compared with published measurements on 249 pairs, whatever face was measured and with a pair's two barriers related by its measured gap, and were 0.45 eV off for electrons and 0.53 for holes (root mean square), with the largest misses on wide gaps. Their differences between two substrates under one metal beat predicting none, though for electrons only narrowly without the gaps of over 5 eV, but those between two metals on one substrate didn't: they were 0.44 eV off against 0.38, though 70% of those measured at 0.2 eV or more had the right sign. The works were compared with those of 62 pairs, mostly from liquid drops on ceramics or glass and then raised by 28% (the median by which the solid metals' calculated surface energies exceed their liquids' measured surface tensions), and were 0.76 J/m² too high on average, most of all on nitrides, SiC and diamond, and their differences were worse than predicting none (1.04 against 0.54 J/m²). The dipole is unchecked. Where two metals' barriers were calculated to differ by 0.65 eV or more, the measured difference was typically a third of that, so a ranking of metals is the calculation's, and may not hold in real contacts. The 25 electron barriers that were calculated at 0.6 eV or less, with 1.5 eV or more for holes, were 0.5 eV too low on average. About a fifth of the library was added after this comparison: most of its magnets, ordered alloys and semimetals, every crystal of over 24 atoms, and those with Pr, Nd or a noble gas. Eleven electron barriers with those metals, seven of them Cr's, were then 0.77 eV off, or 0.43 without Cr on BN, which was 2.2 eV too low. Three more were stopped unfinished.", "properties": {"electron barrier": {"bar": "missed, with an error in a change of substrate of 0.63 eV, against a bar of 0.40 and 1.31 for predicting no change", "least_change_taken_as_resolved": "0.65 eV"}, "hole barrier": {"bar": "missed, with an error in a change of substrate of 0.80 eV, against a bar of 0.40 and 1.71 for predicting no change", "least_change_taken_as_resolved": "0.8 eV"}}, "failed": {"a barrier's change between two metals on one substrate": "an error of 0.44 eV, against a bar of 0.40 and 0.38 for predicting no change", "work of separation": "an error in a change of 1.04 J/m², against a bar of 0.45 and 0.54 for predicting no change"}}, "known_limit": "Against measurements of liquid metals on crystals with a gap, this method's works of separation did worse than predicting no change. They are those of ideal, clean faces, and can be many times the measured ones, above all on diamond, SiC and nitrides. Our DFT code often warns that a k-mesh, which is shifted off Γ, lacks the crystal's symmetry. For 107 bulk crystals with that warning, the HSE06 gaps were within 0.1 eV of VASP's. Its effect on the slabs is untested.", "warnings": ["Nothing tests how far the two crystals would react in time, or whether this interface could be grown. Other faces, endings or oxygen contents can give very different values."], "substrate": {"formula": "MoS2", "space_group": "R3m", "lattice_lengths_A": [3.178, 3.178, 18.608], "face": "(0001)", "cells_in_the_ending": 1, "outer_planes_before_relaxing": "S, Mo at 1.6 Å", "on_the_relaxed_bare_face": "each element's outermost atom lies at a depth of 0.0 Å for S and 1.6 Å for Mo", "hse06_gap_eV": 1.41, "r2scan_rvv10_gap_without_spin_orbit_coupling_eV": 1.02, "spin_orbit_coupling_included": true, "bare_ionisation_energy_eV": 5.74, "bare_electron_affinity_eV": 4.33}, "film": {"formula": "Ta2N", "space_group": "P-31m", "lattice_lengths_A": [5.279, 5.279, 4.923], "face": "(0001)", "cells_in_the_ending": 1, "outer_planes_before_relaxing": "Ta₃, N at 1.2 Å, Ta₃ at 2.4 Å", "on_the_relaxed_bare_face": "each element's outermost atom lies at a depth of 0.0 Å for Ta and 1.1 Å for N", "note": "The lattice lengths are the unstrained crystal's, and the bare levels the strained film's.", "bare_work_function_eV": 4.87}, "fit": "1 cell of Ta₂N(0001) on 3 of MoS₂(0001), with [2-1-10] along [10-10], in 26.2 Å² and 63 atoms; the film is strained by +4.2% and +4.2% in the plane and −4.1% along its normal", "values": {"electron_barrier_eV": 0.61, "hole_barrier_eV": 0.8, "work_of_separation_J_per_m2": 3.11, "shortest_distance_across_A": 2.46, "interface_dipole_eV": -0.06}, "standard_errors": {}, "definitions": {"electron_barrier_eV": "The substrate's conduction edge less the Fermi level.", "hole_barrier_eV": "The Fermi level less the substrate's valence edge.", "work_of_separation_J_per_m2": "The energy to part the interface into two relaxed slabs, with the film still strained.", "shortest_distance_across_A": "The shortest distance between an atom of the substrate and one of the film.", "interface_dipole_eV": "How far joining raises the film's levels against the substrate's, from where a common vacuum level puts them."}, "search": ["the learned potential PET-MAD, with D3's dispersion, relaxed 48 placings of 3 pairs of endings, and has a work of separation of 3.33 J/m² for this one", "MoS₂ ends, before relaxing and in one cell of its face, in S, Mo at 1.6 Å", "Ta₂N ends, before relaxing and in one cell of its face, in Ta₃, N at 1.2 Å, Ta₃ at 2.4 Å"], "other_endings": [], "bonding": "shortest distance across 2.46 Å (Ta–S, the film's atom first); contacts within 1.17 times their covalent radii and 0.7 Å of both atoms' shortest: Ta–S 34.3 per nm² at 2.46–2.48 Å", "structure": {"cell_A": [[0.0, 5.504, 0.0], [-4.766, -2.752, 0.0], [0.0, 0.0, 50.4]], "symbols": "S Mo S S Mo S S Mo S S Mo S S Mo S S Mo S S Mo S S Mo S S Mo S S Mo S S Mo S S Mo S N N Ta Ta Ta N Ta Ta Ta N N Ta Ta Ta N Ta Ta Ta N N Ta Ta Ta N Ta Ta Ta", "substrate_atoms": 36, "positions_from_the_learned_potential_A": [[-1.59, 0.93, 7.25], [-1.59, 2.76, 8.8], [-1.59, 0.93, 10.35], [-3.18, 0.0, 13.39], [-3.18, 1.83, 14.94], [-3.18, 0.0, 16.5], [-3.18, 1.83, 19.59], [-1.59, 0.92, 21.15], [-3.18, 1.83, 22.7], [-1.58, 0.92, 25.67], [-1.59, 2.76, 27.19], [-1.57, 0.93, 28.93], [-3.18, -1.83, 7.25], [-3.18, 0.01, 8.8], [-3.18, -1.82, 10.35], [-0.0, 0.0, 13.39], [-0.0, 1.83, 14.94], [-4.77, -2.75, 16.5], [-4.77, -0.92, 19.59], [-3.18, -1.83, 21.15], [-4.77, -0.92, 22.7], [-3.17, -1.83, 25.67], [-3.17, 0.0, 27.2], [-3.18, -1.82, 28.93], [-0.0, 3.68, 7.25], [-0.0, 0.01, 8.8], [-0.0, 3.68, 10.35], [-1.59, 2.75, 13.39], [-1.59, 4.59, 14.94], [-1.59, 2.75, 16.5], [-1.59, 4.59, 19.59], [-0.0, 3.67, 21.15], [-1.59, 4.59, 22.7], [-4.76, 0.92, 25.67], [-4.76, 2.76, 27.19], [-4.76, 0.92, 28.93], [-1.59, -0.9, 43.15], [-3.18, 1.85, 43.15], [-3.11, 3.65, 42.31], [-0.0, 3.77, 42.3], [-1.65, 0.9, 42.3], [-4.76, -0.9, 41.17], [-1.59, 2.77, 39.98], [-0.0, 0.01, 39.98], [-3.18, 0.02, 39.98], [-1.59, -0.9, 38.79], [-3.18, 1.85, 38.79], [-3.18, -1.82, 37.61], [-0.0, 3.69, 37.61], [-1.6, 0.93, 37.61], [-0.0, 1.85, 36.44], [-1.6, 2.77, 35.27], [-0.0, 0.01, 35.27], [-3.17, 0.02, 35.27], [-1.59, -0.9, 34.09], [-3.18, 1.85, 34.09], [-3.19, -1.82, 32.89], [-0.0, 3.68, 32.89], [-1.58, 0.93, 32.89], [-4.76, -0.91, 31.78], [-1.6, 2.78, 30.59], [-4.76, 2.75, 30.58], [-3.15, 0.02, 30.59]], "relaxed_positions_A": [[-1.59, 0.93, 7.25], [-1.59, 2.76, 8.8], [-1.59, 0.93, 10.35], [-3.18, 0.0, 13.39], [-3.18, 1.83, 14.94], [-3.18, 0.0, 16.5], [-3.18, 1.83, 19.59], [-1.59, 0.92, 21.15], [-3.18, 1.83, 22.7], [-1.58, 0.93, 25.75], [-1.61, 2.77, 27.28], [-1.57, 0.93, 28.95], [-3.18, -1.83, 7.25], [-3.18, 0.01, 8.8], [-3.18, -1.82, 10.35], [0.0, 0.0, 13.39], [0.0, 1.83, 14.94], [-4.77, -2.75, 16.5], [-4.77, -0.92, 19.59], [-3.18, -1.83, 21.15], [-4.77, -0.92, 22.7], [-3.19, -1.82, 25.75], [-3.16, 0.02, 27.28], [-3.19, -1.82, 28.94], [-0.0, 3.68, 7.25], [-0.0, 0.01, 8.8], [-0.0, 3.68, 10.35], [-1.59, 2.75, 13.39], [-1.59, 4.59, 14.94], [-1.59, 2.75, 16.5], [-1.59, 4.59, 19.59], [0.0, 3.67, 21.15], [-1.59, 4.59, 22.7], [-4.76, 0.91, 25.75], [-4.76, 2.74, 27.28], [-4.77, 0.91, 28.95], [-1.6, -0.9, 43.23], [-3.18, 1.85, 43.23], [-3.12, 3.65, 42.39], [-0.01, 3.76, 42.38], [-1.66, 0.9, 42.38], [-4.77, -0.9, 41.24], [-1.6, 2.76, 40.06], [-0.01, 0.01, 40.06], [-3.18, 0.01, 40.06], [-1.6, -0.9, 38.87], [-3.19, 1.85, 38.87], [-3.18, -1.82, 37.68], [-0.01, 3.69, 37.68], [-1.6, 0.93, 37.68], [-0.01, 1.84, 36.51], [-1.59, 2.76, 35.34], [-0.0, 0.01, 35.34], [-3.19, 0.01, 35.34], [-1.6, -0.91, 34.13], [-3.18, 1.85, 34.13], [-3.17, -1.83, 32.92], [-0.01, 3.69, 32.92], [-1.6, 0.93, 32.92], [-4.77, -0.91, 31.82], [-1.62, 2.78, 30.6], [-4.76, 2.73, 30.6], [-3.15, 0.02, 30.6]], "largest_force_eV_per_A": 0.007}, "run_times": ["structure search with the learned potential PET-MAD and D3 (63 atoms): 141 s on 16 vCPUs (AMD EPYC).", "r²SCAN+rVV10 potentials and edges of a bulk crystal in our DFT code (3 atoms): 9 s on 16 vCPUs (AMD EPYC).", "HSE06 band edges of a bulk crystal in our DFT code (3 atoms): 17 s on 16 vCPUs (AMD EPYC).", "r²SCAN+rVV10 relaxation of a slab in our DFT code, 3 runs (27 to 63 atoms): 38 to 159 s each on 16 vCPUs (AMD EPYC).", "r²SCAN+rVV10 single point of a slab in our DFT code, 3 runs (27 to 63 atoms): 24 to 144 s each on 16 vCPUs (AMD EPYC)."]}